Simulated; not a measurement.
{"material": "Cc Cu₂SiSe₃(010) on P-62m NaO(10-10)", "family": "junctions of semiconductors and insulators", "design": {"substrate": "NaO", "film": "Cu2SiSe3", "fit": 1}, "method": "One abrupt interface between two stoichiometric slabs in vacuum, at 0 K, with the film strained to the substrate. Indices are on the axes of each space group's standard setting. Each crystal was relaxed beforehand in r²SCAN+rVV10 in VASP. The learned potential PET-MAD ranked its faces and endings, and with D3 chose the arrangement, and but for magnetic metals and some other magnets set the film's thinning and inner displacements and each slab's far face, which DFT holds as they are. r²SCAN+rVV10 in our DFT code (PAW, 480 eV, dipole correction) relaxed up to 6 Å on each side of the interface, and the same atoms of each slab alone, for up to three pairs of endings. The values are those of the pair with the highest work of separation less the cost of its two cuts, which is the potential's less what the bare slabs gain in DFT. Band edges are those of the unstrained bulk crystals in HSE06, plus any spin–orbit shift from r²SCAN in VASP, lined up by the atoms' potentials in each slab's middle, and followed to the interface along any field there.", "check_against_measurements": {"summary": "The valence offsets were compared with published measurements on 103 pairs, whatever face was measured, and the conduction offsets on 40, many of them derived from measured gaps. They were 0.91 and 0.93 eV off (root mean square). Half of the valence offsets were within 0.38 eV, but 19 missed by over 1 eV, and the worst by 3.9 eV. Sorted afterwards, those with a face that is said to be made neutral by a partly filled plane, or with a warning of a field, did no better than predicting no change, and those with a gap of over 6 eV were about 1.2 eV off. The work and the dipole are unchecked. About a fifth of the library was added after this comparison: most of its magnets, ordered alloys and semimetals, every crystal of over 24 atoms, and those with Pr, Nd or a noble gas.", "properties": {"valence offset": {"bar": "missed, with a mean error in a change of 0.92 eV, against a bar of 0.35 and 1.76 for predicting no change", "least_change_taken_as_resolved": "0.95 eV"}, "conduction offset": {"bar": "missed, with a mean error in a change of 0.70 eV, against a bar of 0.35 and 1.42 for predicting no change", "least_change_taken_as_resolved": "0.95 eV"}}}, "known_limit": "Our DFT code often warns that a k-mesh, which is shifted off Γ, lacks the crystal's symmetry. For 107 bulk crystals with that warning, the HSE06 gaps were within 0.1 eV of VASP's. Its effect on the slabs is untested.", "warnings": ["Nothing tests how far the two crystals would react in time, or whether this interface could be grown. Other faces, endings or oxygen contents can give very different values."], "caution": "Some of these results are doubtful; see the notes after them.", "substrate": {"formula": "NaO", "space_group": "P-62m", "lattice_lengths_A": [6.106, 6.106, 4.4], "face": "(10-10)", "cells_in_the_ending": 1, "outer_planes_before_relaxing": "NaO₂, Na at 0.3 Å, Na₂O₂ at 1.9 Å", "on_the_relaxed_bare_face": "each element's outermost atom lies at a depth of 0.0 Å for Na and 0.2 Å for O", "hse06_gap_eV": 3.98, "r2scan_rvv10_gap_without_spin_orbit_coupling_eV": 2.45, "spin_orbit_coupling_included": false, "bare_ionisation_energy_eV": 4.43, "bare_electron_affinity_eV": 0.45}, "film": {"formula": "Cu2SiSe3", "space_group": "Cc", "lattice_lengths_A": [6.653, 11.686, 6.659], "face": "(010)", "cells_in_the_ending": 1, "outer_planes_before_relaxing": "CuSiSe₂, Cu₂Se₂ at 2.0 Å", "on_the_relaxed_bare_face": "each element's outermost atom lies at a depth of 0.0 Å for Se, 1.1 Å for Si and 1.1 Å for Cu", "note": "The lattice lengths are the unstrained crystal's, and the bare levels the strained film's.", "hse06_gap_eV": 1.41, "r2scan_rvv10_gap_without_spin_orbit_coupling_eV": 0.71, "spin_orbit_coupling_included": true, "bare_ionisation_energy_eV": 5.55, "bare_electron_affinity_eV": 4.13}, "fit": "2 cells of Cu₂SiSe₃(010) on 3 of NaO(10-10), with [101] along [1-213], in 80.6 Å² and 240 atoms; the film is strained by −0.6% and −3.5% in the plane and +1.5% along its normal", "values": {"valence_offset_eV": 0.37, "conduction_offset_eV": -2.2, "work_of_separation_J_per_m2": 1.47, "shortest_distance_across_A": 1.59, "interface_dipole_eV": 1.48, "alignment": "straddling (type I), with the lower conduction edge in Cu₂SiSe₃ and the higher valence edge in Cu₂SiSe₃"}, "standard_errors": {"valence_offset_eV": 0.08, "conduction_offset_eV": 0.08, "interface_dipole_eV": 0.08}, "definitions": {"valence_offset_eV": "The film's valence edge less the substrate's.", "conduction_offset_eV": "The film's conduction edge less the substrate's.", "work_of_separation_J_per_m2": "The energy to part the interface into two relaxed slabs, with the film still strained.", "shortest_distance_across_A": "The shortest distance between an atom of the substrate and one of the film.", "interface_dipole_eV": "How far joining raises the film's levels against the substrate's, from where a common vacuum level puts them.", "standard_errors": "Rough allowances for tied endings, a field in a slab, charge in r²SCAN's bands or a semimetal's gap on the k-mesh. They aren't statistical, and leave out the method's own error."}, "search": ["the learned potential PET-MAD, with D3's dispersion, relaxed 32 placings, and has a work of separation of 1.64 J/m² for this one", "NaO ends, before relaxing and in one cell of its face, in NaO₂, Na at 0.3 Å, Na₂O₂ at 1.9 Å", "Cu₂SiSe₃ ends, before relaxing and in one cell of its face, in CuSiSe₂, Cu₂Se₂ at 2.0 Å"], "other_endings": [], "bonding": "shortest distance across 1.59 Å (Si–O, the film's atom first); contacts within 1.17 times their covalent radii and 0.7 Å of both atoms' shortest: Si–O 2.5 per nm² at 1.59–1.65 Å, Se–Na 9.9 per nm² at 2.86–3.33 Å, Cu–Na 2.5 per nm² at 3.31–3.33 Å", "structure": {"cell_A": [[4.4, 6.106, 0.0], [-8.8, 6.106, 0.0], [0.0, 0.0, 57.6]], "symbols": "Na O O Na Na Na O O Na O O Na Na O O Na Na Na O O Na O O Na Na O O Na Na Na O O Na O O Na Na O O Na Na Na O O Na O O Na Na O O Na Na Na O O Na O O Na Na O O Na Na Na O O Na O O Na Na O O Na Na Na O O Na O O Na Na O O Na Na Na O O Na O O Na Na O O Na Na Na O O Na O O Na Na O O Na Na Na O O Na O O Na Na O O Na Na Na O O Na O O Na Na O O Na Na Na O O Na O O Na Se Se Si Cu Se Cu Cu Se Cu Si Se Se Se Se Si Cu Se Cu Cu Se Cu Si Se Se Se Se Si Cu Se Cu Cu Se Cu Si Se Se Se Se Si Cu Se Cu Cu Se Cu Si Se Se Se Se Si Cu Se Cu Cu Se Cu Si Se Se Se Se Si Cu Se Cu Cu Se Cu Si Se Se Se Se Si Cu Se Cu Cu Se Cu Si Se Se Se Se Si Cu Se Cu Cu Se Cu Si Se Se", "substrate_atoms": 144, "positions_from_the_learned_potential_A": [[-2.2, 10.57, 6.65], [-5.16, 6.07, 6.87], [-8.05, 6.07, 6.85], [-4.4, 8.11, 6.9], [-4.4, 10.98, 8.58], [-2.2, 6.93, 8.5], [-1.44, 9.17, 8.41], [-2.96, 9.17, 8.42], [-4.4, 8.24, 10.08], [-0.77, 6.11, 10.3], [-3.63, 6.12, 10.3], [-2.2, 10.28, 10.44], [-2.2, 7.22, 11.87], [-0.77, 9.16, 12.04], [-3.63, 9.16, 12.04], [-4.4, 11.29, 12.21], [-4.4, 7.94, 13.8], [-2.2, 9.98, 13.8], [-5.84, 6.11, 13.8], [-7.36, 6.11, 13.8], [-4.4, 11.29, 15.39], [-0.77, 9.16, 15.56], [-3.63, 9.16, 15.56], [-2.2, 7.22, 15.73], [-2.2, 10.28, 17.15], [-5.17, 6.11, 17.32], [-8.03, 6.11, 17.32], [-4.4, 8.24, 17.5], [-4.4, 10.99, 19.09], [-2.2, 6.92, 19.09], [-1.44, 9.16, 19.09], [-2.96, 9.16, 19.09], [-4.4, 8.24, 20.67], [-0.77, 6.11, 20.85], [-3.63, 6.11, 20.85], [-2.2, 10.28, 21.02], [-2.1, 7.27, 22.44], [-0.76, 9.16, 22.68], [-3.63, 9.24, 22.51], [-4.43, 11.34, 22.89], [-4.31, 7.88, 24.15], [-2.21, 10.13, 24.24], [-1.36, 6.16, 24.43], [-2.86, 6.17, 24.25], [-4.04, 11.16, 26.39], [-0.77, 8.12, 27.5], [-3.35, 9.11, 25.79], [-2.38, 7.13, 26.24], [2.2, 4.46, 6.65], [3.64, 6.07, 6.87], [0.75, 6.07, 6.85], [-0.0, 2.0, 6.9], [-0.0, 4.88, 8.58], [-6.6, 6.93, 8.5], [-5.84, 9.17, 8.41], [1.44, 3.06, 8.42], [-0.0, 2.13, 10.08], [-5.17, 6.11, 10.3], [-8.03, 6.12, 10.3], [2.2, 4.17, 10.44], [-6.6, 7.22, 11.87], [-5.17, 9.16, 12.04], [0.77, 3.05, 12.04], [-0.0, 5.19, 12.21], [0.0, 1.83, 13.8], [2.2, 3.87, 13.8], [2.96, 6.11, 13.8], [1.44, 6.11, 13.8], [0.0, 5.19, 15.39], [-5.17, 9.16, 15.56], [0.77, 3.05, 15.56], [-6.6, 7.22, 15.73], [2.2, 4.17, 17.15], [3.63, 6.11, 17.32], [0.77, 6.11, 17.32], [0.0, 2.14, 17.5], [0.0, 4.89, 19.09], [-6.6, 6.92, 19.09], [-5.84, 9.16, 19.09], [1.44, 3.05, 19.09], [-0.0, 2.14, 20.67], [-5.17, 6.11, 20.85], [-8.03, 6.11, 20.85], [2.2, 4.17, 21.02], [-6.7, 7.28, 22.52], [-5.16, 9.21, 22.54], [0.76, 3.04, 22.68], [0.06, 5.19, 22.83], [-0.28, 1.89, 24.71], [2.29, 3.83, 24.58], [-5.87, 6.14, 24.31], [-7.37, 6.19, 24.49], [-0.63, 4.39, 26.18], [-4.82, 9.15, 25.86], [1.45, 2.2, 27.63], [-6.02, 7.23, 26.29], [-2.2, 4.46, 6.65], [-0.76, 6.07, 6.87], [-3.65, 6.07, 6.85], [-0.0, 8.11, 6.9], [-4.4, 4.88, 8.58], [2.2, 6.93, 8.5], [-1.44, 3.07, 8.41], [-2.96, 3.06, 8.42], [-0.0, 8.24, 10.08], [3.63, 6.11, 10.3], [0.77, 6.12, 10.3], [-2.2, 4.17, 10.44], [2.2, 7.22, 11.87], [-0.77, 3.05, 12.04], [-3.63, 3.05, 12.04], [-4.4, 5.19, 12.21], [0.0, 7.94, 13.8], [-2.2, 3.87, 13.8], [-1.44, 6.11, 13.8], [-2.96, 6.11, 13.8], [-4.4, 5.19, 15.39], [-0.77, 3.05, 15.56], [-3.63, 3.05, 15.56], [2.2, 7.22, 15.73], [-2.2, 4.17, 17.15], [-0.77, 6.11, 17.32], [-3.63, 6.11, 17.32], [-0.0, 8.24, 17.5], [-4.4, 4.89, 19.09], [2.2, 6.92, 19.09], [-1.44, 3.05, 19.09], [-2.96, 3.05, 19.09], [0.0, 8.24, 20.67], [3.63, 6.11, 20.85], [0.77, 6.11, 20.85], [-2.2, 4.17, 21.02], [2.23, 7.22, 22.56], [-0.76, 3.04, 22.61], [-3.65, 3.06, 22.54], [-4.42, 5.23, 22.81], [0.26, 8.02, 24.56], [-2.27, 4.07, 24.0], [2.95, 6.03, 24.52], [1.45, 5.97, 24.41], [-3.59, 3.63, 27.31], [1.04, 2.85, 26.36], [-2.31, 2.89, 25.73], [1.87, 6.88, 26.44], [-0.48, 8.1, 50.95], [-2.8, 5.03, 50.81], [-3.12, 2.98, 50.05], [-0.93, 6.08, 49.84], [-1.61, 2.0, 48.73], [-1.4, 8.65, 48.8], [2.92, 5.69, 48.67], [-5.99, 4.96, 48.48], [-2.69, 2.56, 46.68], [-0.38, 5.79, 46.65], [-0.57, 8.02, 46.64], [-2.61, 4.98, 46.58], [-5.9, 4.97, 44.72], [-1.66, 1.92, 44.65], [2.92, 5.81, 44.64], [-1.6, 8.68, 44.6], [-2.72, 4.99, 42.78], [-0.46, 5.68, 42.76], [-2.66, 2.63, 42.61], [-0.52, 8.04, 42.58], [2.8, 5.62, 40.76], [-1.48, 8.86, 40.72], [-6.07, 4.98, 40.72], [-1.5, 1.91, 40.64], [-0.4, 8.02, 38.79], [-2.76, 4.98, 38.72], [-2.58, 2.75, 38.71], [-0.5, 5.62, 38.67], [-1.62, 1.94, 36.85], [-1.56, 8.73, 36.83], [2.84, 5.68, 36.68], [-6.02, 4.99, 36.65], [-2.7, 2.57, 34.83], [-0.38, 5.81, 34.8], [-0.57, 8.03, 34.79], [-2.6, 4.97, 34.71], [-5.93, 5.0, 32.83], [-1.64, 1.91, 32.83], [2.94, 5.79, 32.76], [-1.6, 8.71, 32.75], [-2.7, 4.93, 30.98], [-0.44, 5.8, 30.83], [-2.69, 2.5, 30.77], [-0.6, 8.14, 30.73], [2.48, 6.05, 29.6], [-1.63, 8.67, 28.72], [-6.12, 4.9, 28.58], [-1.53, 2.09, 28.76], [-7.08, 8.1, 50.95], [-5.0, 11.14, 50.81], [-5.32, 9.09, 50.05], [-7.53, 6.08, 49.84], [-3.81, 8.1, 48.73], [0.8, 2.54, 48.8], [-3.68, 5.69, 48.67], [0.61, 4.96, 48.48], [-4.89, 8.66, 46.68], [-6.98, 5.79, 46.65], [-7.17, 8.02, 46.64], [-4.81, 11.09, 46.58], [0.7, 4.97, 44.72], [-3.86, 8.03, 44.65], [-3.68, 5.81, 44.64], [0.6, 2.57, 44.6], [-4.92, 11.1, 42.78], [-7.06, 5.68, 42.76], [-4.86, 8.73, 42.61], [-7.12, 8.04, 42.58], [-3.8, 5.62, 40.76], [0.72, 2.76, 40.72], [0.53, 4.98, 40.72], [-3.7, 8.02, 40.64], [-7.0, 8.02, 38.79], [-4.96, 11.08, 38.72], [-4.78, 8.86, 38.71], [-7.1, 5.62, 38.67], [-3.82, 8.04, 36.85], [0.64, 2.63, 36.83], [-3.76, 5.68, 36.68], [0.58, 4.99, 36.65], [-4.9, 8.67, 34.83], [-6.98, 5.81, 34.8], [-7.17, 8.03, 34.79], [-4.8, 11.07, 34.71], [0.69, 4.99, 32.85], [-3.85, 8.02, 32.83], [-3.7, 5.8, 32.79], [0.61, 2.59, 32.74], [-4.82, 11.02, 30.98], [-6.93, 5.73, 30.66], [-4.8, 8.57, 30.72], [-7.12, 8.09, 30.74], [-4.27, 5.99, 29.59], [0.62, 2.81, 28.92], [0.51, 5.07, 28.77], [-3.83, 8.08, 28.64]], "relaxed_positions_A": [[-2.2, 10.57, 6.65], [-5.16, 6.07, 6.87], [-8.05, 6.07, 6.85], [-4.4, 8.11, 6.9], [-4.4, 10.98, 8.58], [-2.2, 6.93, 8.5], [-1.44, 9.17, 8.41], [-2.96, 9.17, 8.42], [-4.4, 8.24, 10.08], [-0.77, 6.11, 10.3], [-3.63, 6.12, 10.3], [-2.2, 10.28, 10.44], [-2.2, 7.22, 11.87], [-0.77, 9.16, 12.04], [-3.63, 9.16, 12.04], [-4.4, 11.29, 12.21], [-4.4, 7.94, 13.8], [-2.2, 9.98, 13.8], [-5.84, 6.11, 13.8], [-7.36, 6.11, 13.8], [-4.4, 11.29, 15.39], [-0.77, 9.16, 15.56], [-3.63, 9.16, 15.56], [-2.2, 7.22, 15.73], [-2.2, 10.28, 17.15], [-5.17, 6.11, 17.32], [-8.03, 6.11, 17.32], [-4.4, 8.24, 17.5], [-4.4, 10.99, 19.09], [-2.2, 6.92, 19.09], [-1.44, 9.16, 19.09], [-2.96, 9.16, 19.09], [-4.4, 8.24, 20.67], [-0.77, 6.11, 20.85], [-3.63, 6.11, 20.85], [-2.2, 10.28, 21.02], [-2.09, 7.26, 22.43], [-0.76, 9.15, 22.68], [-3.64, 9.23, 22.53], [-4.44, 11.35, 22.88], [-4.33, 7.82, 24.13], [-2.19, 10.12, 24.22], [-1.33, 6.13, 24.46], [-2.84, 6.17, 24.26], [-4.16, 11.19, 26.3], [-0.79, 8.13, 27.51], [-3.41, 9.13, 25.73], [-2.38, 7.15, 26.24], [2.2, 4.46, 6.65], [3.64, 6.07, 6.87], [0.75, 6.07, 6.85], [-0.0, 2.0, 6.9], [-0.0, 4.88, 8.58], [-6.6, 6.93, 8.5], [-5.84, 9.17, 8.41], [1.44, 3.06, 8.42], [-0.0, 2.13, 10.08], [-5.17, 6.11, 10.3], [-8.03, 6.12, 10.3], [2.2, 4.17, 10.44], [-6.6, 7.22, 11.87], [-5.17, 9.16, 12.04], [0.77, 3.05, 12.04], [0.0, 5.19, 12.21], [0.0, 1.83, 13.8], [2.2, 3.87, 13.8], [2.96, 6.11, 13.8], [1.44, 6.11, 13.8], [0.0, 5.19, 15.39], [-5.17, 9.16, 15.56], [0.77, 3.05, 15.56], [-6.6, 7.22, 15.73], [2.2, 4.17, 17.15], [3.63, 6.11, 17.32], [0.77, 6.11, 17.32], [0.0, 2.14, 17.5], [0.0, 4.89, 19.09], [-6.6, 6.92, 19.09], [-5.84, 9.16, 19.09], [1.44, 3.05, 19.09], [0.0, 2.14, 20.67], [-5.17, 6.11, 20.85], [-8.03, 6.11, 20.85], [2.2, 4.17, 21.02], [-6.7, 7.26, 22.49], [-5.16, 9.2, 22.57], [0.76, 3.03, 22.7], [0.07, 5.19, 22.84], [-0.28, 1.86, 24.71], [2.26, 3.79, 24.55], [-5.87, 6.13, 24.31], [-7.37, 6.17, 24.49], [-0.65, 4.4, 26.17], [-4.82, 9.1, 25.86], [1.51, 2.26, 27.64], [-6.06, 7.16, 26.31], [-2.2, 4.46, 6.65], [-0.76, 6.07, 6.87], [-3.65, 6.07, 6.85], [-0.0, 8.11, 6.9], [-4.4, 4.88, 8.58], [2.2, 6.93, 8.5], [-1.44, 3.07, 8.41], [-2.96, 3.06, 8.42], [-0.0, 8.24, 10.08], [3.63, 6.11, 10.3], [0.77, 6.12, 10.3], [-2.2, 4.17, 10.44], [2.2, 7.22, 11.87], [-0.77, 3.05, 12.04], [-3.63, 3.05, 12.04], [-4.4, 5.19, 12.21], [0.0, 7.94, 13.8], [-2.2, 3.87, 13.8], [-1.44, 6.11, 13.8], [-2.96, 6.11, 13.8], [-4.4, 5.19, 15.39], [-0.77, 3.05, 15.56], [-3.63, 3.05, 15.56], [2.2, 7.22, 15.73], [-2.2, 4.17, 17.15], [-0.77, 6.11, 17.32], [-3.63, 6.11, 17.32], [0.0, 8.24, 17.5], [-4.4, 4.89, 19.09], [2.2, 6.92, 19.09], [-1.44, 3.05, 19.09], [-2.96, 3.05, 19.09], [0.0, 8.24, 20.67], [3.63, 6.11, 20.85], [0.77, 6.11, 20.85], [-2.2, 4.17, 21.02], [2.23, 7.21, 22.54], [-0.76, 3.03, 22.63], [-3.65, 3.04, 22.56], [-4.41, 5.22, 22.8], [0.24, 7.99, 24.55], [-2.27, 4.06, 24.01], [2.98, 5.98, 24.59], [1.48, 5.96, 24.42], [-3.6, 3.62, 27.34], [1.02, 2.84, 26.35], [-2.32, 2.87, 25.74], [1.84, 6.87, 26.46], [-0.47, 8.11, 50.97], [-2.79, 5.04, 50.83], [-3.11, 2.99, 50.07], [-0.92, 6.09, 49.86], [-1.6, 2.01, 48.75], [-1.39, 8.66, 48.83], [2.93, 5.69, 48.69], [-5.98, 4.97, 48.5], [-2.68, 2.56, 46.71], [-0.36, 5.8, 46.68], [-0.56, 8.02, 46.66], [-2.6, 4.99, 46.61], [-5.89, 4.98, 44.75], [-1.65, 1.93, 44.67], [2.93, 5.81, 44.66], [-1.58, 8.68, 44.62], [-2.71, 5.0, 42.8], [-0.45, 5.69, 42.78], [-2.65, 2.63, 42.63], [-0.51, 8.05, 42.61], [2.81, 5.63, 40.78], [-1.47, 8.87, 40.75], [-6.05, 4.99, 40.74], [-1.49, 1.92, 40.67], [-0.39, 8.03, 38.82], [-2.75, 4.98, 38.74], [-2.57, 2.76, 38.74], [-0.48, 5.63, 38.69], [-1.61, 1.94, 36.88], [-1.55, 8.74, 36.85], [2.85, 5.69, 36.7], [-6.01, 5.0, 36.68], [-2.69, 2.57, 34.85], [-0.37, 5.82, 34.82], [-0.55, 8.04, 34.81], [-2.59, 4.97, 34.74], [-5.92, 5.02, 32.84], [-1.64, 1.92, 32.84], [2.95, 5.79, 32.79], [-1.6, 8.73, 32.79], [-2.7, 4.94, 30.98], [-0.45, 5.8, 30.85], [-2.69, 2.52, 30.76], [-0.6, 8.16, 30.76], [2.45, 6.06, 29.62], [-1.62, 8.68, 28.74], [-6.15, 4.91, 28.59], [-1.5, 2.08, 28.77], [-7.07, 8.11, 50.97], [-4.99, 11.14, 50.83], [-5.31, 9.1, 50.07], [-7.52, 6.09, 49.86], [-3.8, 8.11, 48.75], [0.81, 2.55, 48.83], [-3.67, 5.69, 48.69], [0.62, 4.97, 48.5], [-4.88, 8.67, 46.71], [-6.96, 5.8, 46.68], [-7.16, 8.02, 46.66], [-4.8, 11.09, 46.61], [0.71, 4.98, 44.75], [-3.85, 8.04, 44.67], [-3.67, 5.81, 44.66], [0.62, 2.58, 44.62], [-4.91, 11.1, 42.8], [-7.05, 5.69, 42.78], [-4.85, 8.74, 42.63], [-7.11, 8.05, 42.61], [-3.79, 5.63, 40.78], [0.73, 2.76, 40.75], [0.55, 4.99, 40.74], [-3.69, 8.03, 40.67], [-6.99, 8.03, 38.82], [-4.95, 11.09, 38.74], [-4.77, 8.87, 38.74], [-7.08, 5.63, 38.69], [-3.81, 8.05, 36.88], [0.65, 2.64, 36.85], [-3.75, 5.69, 36.7], [0.59, 5.0, 36.68], [-4.89, 8.68, 34.85], [-6.97, 5.82, 34.82], [-7.15, 8.04, 34.81], [-4.79, 11.08, 34.74], [0.69, 5.0, 32.86], [-3.85, 8.03, 32.84], [-3.68, 5.8, 32.81], [0.61, 2.6, 32.77], [-4.82, 11.04, 30.97], [-6.94, 5.74, 30.68], [-4.81, 8.61, 30.75], [-7.13, 8.12, 30.76], [-4.3, 5.97, 29.59], [0.64, 2.84, 28.91], [0.49, 5.11, 28.76], [-3.84, 8.07, 28.68]], "largest_force_eV_per_A": 0.022}, "notes_on_the_results": {"warnings": ["The slab of NaO carries a field, by which its levels are put 0.54 eV higher at the interface than in its middle. The values are less sure for that.", "The joined cell has next to no gap in r²SCAN, so the offsets depend on how the states there are filled.", "The joined cell has rearranged, moving an atom of Na in NaO by 2.2 Å, and another search could end elsewhere.", "The crystals have begun to react or mix, and the values include that. These atoms have lost at least half of their shortest bonds to their own crystal, and are bonded to the other: 1 O of NaO (from O to Si) and 1 Na of NaO (from O to Se)."]}, "run_times": ["structure search with the learned potential PET-MAD and D3 (240 atoms): 838 s on 16 vCPUs (AMD EPYC).", "r²SCAN+rVV10 potentials and edges of a bulk crystal in our DFT code, 2 runs (12 atoms): 7 to 14 s each on 16 vCPUs (AMD EPYC).", "HSE06 band edges of a bulk crystal in our DFT code, 2 runs (12 atoms): 8 to 31 s each on 16 vCPUs (AMD EPYC).", "r²SCAN+rVV10 relaxation of a slab in our DFT code, 3 runs (96 to 240 atoms): 158 to 941 s each on 16 vCPUs (Intel Xeon).", "r²SCAN+rVV10 single point of a slab in our DFT code, 3 runs (96 to 240 atoms): 156 to 650 s each on 16 vCPUs (Intel Xeon)."]}